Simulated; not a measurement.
{"series": "3 layers of InSe, stacked as AbbA CaaC AbbA", "what_changes": "the vertical field", "about": "These values are gathered from the members' own records, and the series may have further members that aren't given here. A pair of members is compared in the methods that have both. The methods disagree on it if two put it in opposite orders, each by more than any stated margin, and it's otherwise too close to tell if one is within that margin. Signs are counted likewise. A percentage is null where the mean size is within the margin. Agreement between methods doesn't show that they're right.", "quantities": [{"quantity": "the gap in the stack, in eV", "methods_and_checks": ["Plane-wave PAW DFT in VASP, for free-standing layers with static nuclei, each in its method's own structure. Any values in HSE06 or the RPA are instead single points on the r²SCAN+rVV10 structures. Each layer's type of structure is assumed, and it may never have been made in that form. A stacking's letters are its planes' sites from the bottom, with capitals for the anions and a space between layers. A step is the electrostatic potential in the vacuum above less that below. The response to a field wasn't checked against measurements. The atoms are held."], "members": [{"member": "−2 V/nm", "r²SCAN+rVV10": 1.168, "rev-vdW-DF2": 0.669, "LDA": 0.768, "HSE06": 1.489}, {"member": "−1 V/nm", "r²SCAN+rVV10": 1.263, "rev-vdW-DF2": 0.709, "LDA": 0.802}, {"member": "−0.4 V/nm", "r²SCAN+rVV10": 1.292, "rev-vdW-DF2": 0.72, "LDA": 0.813}, {"member": "0 V/nm", "r²SCAN+rVV10": 1.297, "rev-vdW-DF2": 0.723, "LDA": 0.815, "HSE06": 1.632}, {"member": "+0.4 V/nm", "r²SCAN+rVV10": 1.292, "rev-vdW-DF2": 0.72, "LDA": 0.813}, {"member": "+1 V/nm", "r²SCAN+rVV10": 1.263, "rev-vdW-DF2": 0.709, "LDA": 0.802}, {"member": "+2 V/nm", "r²SCAN+rVV10": 1.168, "rev-vdW-DF2": 0.669, "LDA": 0.768, "HSE06": 1.489}], "agreement": {"margin": 0.003, "all methods": {"on_each_member's_sign": {"agree": 7, "disagree": 0}, "on_each_pair's_order": {"agree": 16, "disagree": 0, "too_close_to_tell": 5}}, "rev-vdW-DF2 against r²SCAN+rVV10": {"on_each_member's_sign": {"agree": 7, "disagree": 0}, "on_each_pair's_order": {"agree": 16, "disagree": 0, "too_close_to_tell": 5}, "mean_difference": -0.546, "mean_absolute_difference_as_percent_of_the_mean_size": 43.7, "mean_absolute_difference_in_changes_between_members_as_percent_of_their_mean_size": 58.6}, "LDA against r²SCAN+rVV10": {"on_each_member's_sign": {"agree": 7, "disagree": 0}, "on_each_pair's_order": {"agree": 16, "disagree": 0, "too_close_to_tell": 5}, "mean_difference": -0.452, "mean_absolute_difference_as_percent_of_the_mean_size": 36.2, "mean_absolute_difference_in_changes_between_members_as_percent_of_their_mean_size": 63.6}, "HSE06 against r²SCAN+rVV10": {"on_each_member's_sign": {"agree": 3, "disagree": 0}, "on_each_pair's_order": {"agree": 2, "disagree": 0, "too_close_to_tell": 1}, "mean_difference": 0.326, "mean_absolute_difference_as_percent_of_the_mean_size": 26.9, "mean_absolute_difference_in_changes_between_members_as_percent_of_their_mean_size": 10.9}}}]}